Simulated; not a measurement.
{"material": "Pmmn Cu₃Sn(001) on Cmce P(010)", "family": "metals on semiconductors and insulators", "design": {"substrate": "P", "film": "Cu3Sn", "fit": 1}, "method": "One abrupt interface between two stoichiometric slabs in vacuum, at 0 K, with the film strained to the substrate. Indices are on the axes of each space group's standard setting. Each crystal was relaxed beforehand in r²SCAN+rVV10 in VASP. The learned potential PET-MAD ranked its faces and endings, and with D3 chose the arrangement, and but for magnetic metals and some other magnets set the film's thinning and inner displacements and each slab's far face, which DFT holds as they are. r²SCAN+rVV10 in our DFT code (PAW, 480 eV, dipole correction) relaxed up to 6 Å on each side of the interface, and the same atoms of each slab alone, for up to three pairs of endings. The values are those of the pair with the highest work of separation less the cost of its two cuts, which is the potential's less what the bare slabs gain in DFT. Band edges are those of the unstrained bulk crystals in HSE06, plus any spin–orbit shift from r²SCAN in VASP, lined up by the atoms' potentials in each slab's middle, and followed to the interface along any field there.", "check_against_measurements": {"summary": "The barriers were compared with published measurements on 249 pairs, whatever face was measured and with a pair's two barriers related by its measured gap, and were 0.45 eV off for electrons and 0.53 for holes (root mean square), with the largest misses on wide gaps. Their differences between two substrates under one metal beat predicting none, though for electrons only narrowly without the gaps of over 5 eV, but those between two metals on one substrate didn't: they were 0.44 eV off against 0.38, though 70% of those measured at 0.2 eV or more had the right sign. The works were compared with those of 62 pairs, mostly from liquid drops on ceramics or glass and then raised by 28% (the median by which the solid metals' calculated surface energies exceed their liquids' measured surface tensions), and were 0.76 J/m² too high on average, most of all on nitrides, SiC and diamond, and their differences were worse than predicting none (1.04 against 0.54 J/m²). The dipole is unchecked. Where two metals' barriers were calculated to differ by 0.65 eV or more, the measured difference was typically a third of that, so a ranking of metals is the calculation's, and may not hold in real contacts. The 25 electron barriers that were calculated at 0.6 eV or less, with 1.5 eV or more for holes, were 0.5 eV too low on average. About a fifth of the library was added after this comparison: most of its magnets, ordered alloys and semimetals, every crystal of over 24 atoms, and those with Pr, Nd or a noble gas. Eleven electron barriers with those metals, seven of them Cr's, were then 0.77 eV off, or 0.43 without Cr on BN, which was 2.2 eV too low. Three more were stopped unfinished.", "properties": {"electron barrier": {"bar": "missed, with an error in a change of substrate of 0.63 eV, against a bar of 0.40 and 1.31 for predicting no change", "least_change_taken_as_resolved": "0.65 eV"}, "hole barrier": {"bar": "missed, with an error in a change of substrate of 0.80 eV, against a bar of 0.40 and 1.71 for predicting no change", "least_change_taken_as_resolved": "0.8 eV"}}, "failed": {"a barrier's change between two metals on one substrate": "an error of 0.44 eV, against a bar of 0.40 and 0.38 for predicting no change", "work of separation": "an error in a change of 1.04 J/m², against a bar of 0.45 and 0.54 for predicting no change"}}, "known_limit": "Against measurements of liquid metals on crystals with a gap, this method's works of separation did worse than predicting no change. They are those of ideal, clean faces, and can be many times the measured ones, above all on diamond, SiC and nitrides. Our DFT code often warns that a k-mesh, which is shifted off Γ, lacks the crystal's symmetry. For 107 bulk crystals with that warning, the HSE06 gaps were within 0.1 eV of VASP's. Its effect on the slabs is untested.", "warnings": ["Nothing tests how far the two crystals would react in time, or whether this interface could be grown. Other faces, endings or oxygen contents can give very different values."], "caution": "Some of these results are doubtful; see the notes after them.", "substrate": {"formula": "P", "space_group": "Cmce", "lattice_lengths_A": [3.287, 10.659, 4.484], "face": "(010)", "cells_in_the_ending": 1, "outer_planes_before_relaxing": "P₂, P₂ at 2.1 Å", "hse06_gap_eV": 0.39, "r2scan_rvv10_gap_without_spin_orbit_coupling_eV": 0.01, "spin_orbit_coupling_included": false, "bare_ionisation_energy_eV": 4.66, "bare_electron_affinity_eV": 4.27}, "film": {"formula": "Cu3Sn", "space_group": "Pmmn", "lattice_lengths_A": [4.282, 5.459, 4.757], "face": "(001)", "cells_in_the_ending": 1, "outer_planes_before_relaxing": "CuSn, Cu₂ at 0.9 Å, Cu₂ at 2.4 Å", "on_the_relaxed_bare_face": "each element's outermost atom lies at a depth of 0.0 Å for Sn and 0.4 Å for Cu", "note": "The lattice lengths are the unstrained crystal's, and the bare levels the strained film's.", "bare_work_function_eV": 4.58}, "fit": "3 cells of Cu₃Sn(001) on 5 of P(010), with [100] along [001], in 73.7 Å² and 172 atoms; the film is strained by +4.7% and +0.4% in the plane and −2.7% along its normal", "values": {"electron_barrier_eV": 0.24, "hole_barrier_eV": 0.16, "work_of_separation_J_per_m2": 0.48, "shortest_distance_across_A": 2.42, "interface_dipole_eV": 0.07}, "standard_errors": {"electron_barrier_eV": 0.2, "hole_barrier_eV": 0.2, "interface_dipole_eV": 0.2}, "definitions": {"electron_barrier_eV": "The substrate's conduction edge less the Fermi level.", "hole_barrier_eV": "The Fermi level less the substrate's valence edge.", "work_of_separation_J_per_m2": "The energy to part the interface into two relaxed slabs, with the film still strained.", "shortest_distance_across_A": "The shortest distance between an atom of the substrate and one of the film.", "interface_dipole_eV": "How far joining raises the film's levels against the substrate's, from where a common vacuum level puts them.", "standard_errors": "Rough allowances for tied endings, a field in a slab, charge in r²SCAN's bands or a semimetal's gap on the k-mesh. They aren't statistical, and leave out the method's own error."}, "search": ["the learned potential PET-MAD, with D3's dispersion, relaxed 32 placings, and has a work of separation of 0.80 J/m² for this one", "P ends, before relaxing and in one cell of its face, in P₂, P₂ at 2.1 Å", "Cu₃Sn ends, before relaxing and in one cell of its face, in CuSn, Cu₂ at 0.9 Å, Cu₂ at 2.4 Å"], "other_endings": [], "bonding": "shortest distance across 2.42 Å (Cu–P, the film's atom first); contacts within 1.17 times their covalent radii and 0.7 Å of both atoms' shortest: Cu–P 6.8 per nm² at 2.42–2.54 Å, Sn–P 1.4 per nm² at 2.74 Å", "structure": {"cell_A": [[0.0, 4.484, 0.0], [-16.436, 0.0, 0.0], [0.0, 0.0, 51.2]], "symbols": "P P P P P P P P P P P P P P P P P P P P P P P P P P P P P P P P P P P P P P P P P P P P P P P P P P P P P P P P P P P P P P P P P P P P P P P P P P P P P P P P P P P P P P P P P P P P P P P P P P P P Sn Cu Cu Cu Cu Cu Cu Sn Sn Cu Cu Cu Cu Cu Cu Sn Sn Cu Cu Cu Cu Cu Cu Sn Sn Cu Cu Cu Cu Cu Cu Sn Sn Cu Cu Cu Cu Cu Cu Sn Sn Cu Cu Cu Cu Cu Cu Sn Sn Cu Cu Cu Cu Cu Cu Sn Sn Cu Cu Cu Cu Cu Cu Sn Sn Cu Cu Cu Cu Cu Cu Sn", "substrate_atoms": 100, "positions_from_the_learned_potential_A": [[-11.51, 1.89, 6.66], [-13.16, 0.44, 6.65], [-11.51, 2.67, 8.75], [-13.16, 4.14, 8.75], [-13.15, 1.85, 11.97], [-11.5, 0.39, 11.97], [-13.15, 2.63, 14.08], [-11.5, 4.1, 14.08], [-11.5, 1.85, 17.3], [-13.15, 0.39, 17.3], [-11.5, 2.63, 19.41], [-13.15, 4.1, 19.41], [-13.15, 1.85, 22.63], [-11.5, 0.39, 22.63], [-13.15, 2.63, 24.74], [-11.5, 4.1, 24.74], [-11.48, 2.0, 27.96], [-13.15, 0.58, 27.78], [-11.52, 2.76, 30.16], [-13.15, 4.22, 29.85], [-8.23, 1.89, 6.66], [-9.87, 0.44, 6.65], [-8.23, 2.67, 8.75], [-9.87, 4.14, 8.75], [-9.86, 1.85, 11.97], [-8.22, 0.39, 11.97], [-9.86, 2.63, 14.08], [-8.22, 4.1, 14.08], [-8.22, 1.85, 17.3], [-9.86, 0.39, 17.3], [-8.22, 2.63, 19.41], [-9.86, 4.1, 19.41], [-9.86, 1.85, 22.63], [-8.22, 0.39, 22.63], [-9.86, 2.63, 24.74], [-8.22, 4.1, 24.74], [-8.23, 1.93, 27.88], [-9.9, 0.49, 27.94], [-8.24, 2.72, 30.0], [-9.89, 4.24, 30.12], [-4.94, 1.89, 6.66], [-6.58, 0.44, 6.65], [-4.94, 2.67, 8.75], [-6.58, 4.14, 8.75], [-6.57, 1.85, 11.97], [-4.93, 0.39, 11.97], [-6.57, 2.63, 14.08], [-4.93, 4.1, 14.08], [-4.93, 1.85, 17.3], [-6.57, 0.39, 17.3], [-4.93, 2.63, 19.41], [-6.57, 4.1, 19.41], [-6.57, 1.85, 22.63], [-4.93, 0.39, 22.63], [-6.57, 2.63, 24.74], [-4.93, 4.1, 24.74], [-4.93, 1.9, 27.95], [-6.57, 0.44, 27.9], [-4.94, 2.62, 30.13], [-6.57, 4.14, 30.04], [-1.65, 1.89, 6.66], [-3.3, 0.44, 6.65], [-1.65, 2.67, 8.75], [-3.3, 4.14, 8.75], [-3.29, 1.85, 11.97], [-1.64, 0.39, 11.97], [-3.29, 2.63, 14.08], [-1.64, 4.1, 14.08], [-1.64, 1.85, 17.3], [-3.29, 0.39, 17.3], [-1.64, 2.63, 19.41], [-3.29, 4.1, 19.41], [-3.29, 1.85, 22.63], [-1.64, 0.39, 22.63], [-3.29, 2.63, 24.74], [-1.64, 4.1, 24.74], [-1.64, 1.93, 27.88], [-3.29, 0.45, 27.9], [-1.62, 2.73, 30.0], [-3.3, 4.14, 30.03], [-14.8, 1.89, 6.66], [-0.01, 0.44, 6.65], [-14.8, 2.67, 8.75], [-0.01, 4.14, 8.75], [0.0, 1.85, 11.97], [-14.79, 0.39, 11.97], [0.0, 2.63, 14.08], [-14.79, 4.1, 14.08], [-14.79, 1.85, 17.3], [0.0, 0.39, 17.3], [-14.79, 2.63, 19.41], [0.0, 4.1, 19.41], [0.0, 1.85, 22.63], [-14.79, 0.39, 22.63], [0.0, 2.63, 24.74], [-14.79, 4.1, 24.74], [-14.82, 2.01, 27.95], [-16.4, 0.5, 27.94], [-14.78, 2.77, 30.15], [-16.41, 4.24, 30.11], [-4.96, 3.36, 44.55], [-2.21, 3.36, 44.18], [-0.84, 1.12, 43.71], [-3.59, 1.12, 43.71], [-0.81, 3.36, 42.15], [-3.62, 3.36, 42.15], [-4.96, 1.12, 41.55], [-2.22, 1.12, 41.41], [-4.95, 3.36, 39.87], [-2.21, 3.36, 39.76], [-0.83, 1.12, 39.07], [-3.59, 1.12, 39.07], [-0.85, 3.36, 37.58], [-3.57, 3.36, 37.58], [-4.95, 1.14, 36.93], [-2.2, 1.12, 36.81], [-4.95, 3.4, 35.32], [-2.21, 3.37, 35.2], [-0.77, 1.12, 34.52], [-3.66, 1.16, 34.55], [-0.9, 3.32, 33.05], [-3.62, 3.47, 33.05], [-4.95, 1.46, 32.23], [-2.25, 1.17, 32.35], [-15.91, 3.36, 44.55], [-13.17, 3.36, 44.18], [-11.8, 1.12, 43.71], [-14.55, 1.12, 43.71], [-11.77, 3.36, 42.15], [-14.58, 3.36, 42.15], [-15.91, 1.12, 41.55], [-13.17, 1.12, 41.41], [-15.91, 3.36, 39.87], [-13.17, 3.36, 39.76], [-11.79, 1.12, 39.07], [-14.55, 1.12, 39.07], [-11.81, 3.36, 37.58], [-14.53, 3.36, 37.58], [-15.9, 1.12, 36.91], [-13.17, 1.12, 36.76], [-15.87, 3.37, 35.25], [-13.17, 3.37, 34.84], [-11.71, 1.14, 34.52], [-14.63, 1.12, 34.52], [-11.64, 2.92, 32.7], [-14.7, 2.91, 32.7], [-15.96, 0.75, 32.23], [-13.17, 0.64, 32.43], [-10.44, 3.36, 44.55], [-7.69, 3.36, 44.18], [-6.32, 1.12, 43.71], [-9.07, 1.12, 43.71], [-6.29, 3.36, 42.15], [-9.1, 3.36, 42.15], [-10.43, 1.12, 41.55], [-7.69, 1.12, 41.41], [-10.43, 3.36, 39.87], [-7.69, 3.36, 39.76], [-6.31, 1.12, 39.07], [-9.07, 1.12, 39.07], [-6.33, 3.36, 37.58], [-9.05, 3.36, 37.58], [-10.44, 1.14, 36.91], [-7.7, 1.12, 36.81], [-10.47, 3.39, 35.25], [-7.69, 3.37, 35.19], [-6.24, 1.17, 34.55], [-9.13, 1.14, 34.52], [-6.26, 3.5, 33.03], [-9.0, 3.34, 33.05], [-10.37, 0.77, 32.21], [-7.65, 1.19, 32.35]], "relaxed_positions_A": [[-11.51, 1.89, 6.66], [-13.16, 0.44, 6.65], [-11.51, 2.67, 8.75], [-13.16, 4.14, 8.75], [-13.15, 1.85, 11.97], [-11.5, 0.39, 11.97], [-13.15, 2.63, 14.08], [-11.5, 4.1, 14.08], [-11.5, 1.85, 17.3], [-13.15, 0.39, 17.3], [-11.5, 2.63, 19.41], [-13.15, 4.1, 19.41], [-13.15, 1.85, 22.63], [-11.5, 0.39, 22.63], [-13.15, 2.63, 24.74], [-11.5, 4.1, 24.74], [-11.49, 2.05, 27.95], [-13.15, 0.62, 27.8], [-11.53, 2.83, 30.17], [-13.15, 4.33, 29.91], [-8.23, 1.89, 6.66], [-9.87, 0.44, 6.65], [-8.23, 2.67, 8.75], [-9.87, 4.14, 8.75], [-9.86, 1.85, 11.97], [-8.22, 0.39, 11.97], [-9.86, 2.63, 14.08], [-8.22, 4.1, 14.08], [-8.22, 1.85, 17.3], [-9.86, 0.39, 17.3], [-8.22, 2.63, 19.41], [-9.86, 4.1, 19.41], [-9.86, 1.85, 22.63], [-8.22, 0.39, 22.63], [-9.86, 2.63, 24.74], [-8.22, 4.1, 24.74], [-8.24, 1.96, 27.87], [-9.91, 0.53, 27.93], [-8.24, 2.73, 29.99], [-9.88, 4.31, 30.13], [-4.94, 1.89, 6.66], [-6.58, 0.44, 6.65], [-4.94, 2.67, 8.75], [-6.58, 4.14, 8.75], [-6.57, 1.85, 11.97], [-4.93, 0.39, 11.97], [-6.57, 2.63, 14.08], [-4.93, 4.1, 14.08], [-4.93, 1.85, 17.3], [-6.57, 0.39, 17.3], [-4.93, 2.63, 19.41], [-6.57, 4.1, 19.41], [-6.57, 1.85, 22.63], [-4.93, 0.39, 22.63], [-6.57, 2.63, 24.74], [-4.93, 4.1, 24.74], [-4.94, 1.92, 27.92], [-6.59, 0.46, 27.87], [-4.93, 2.61, 30.1], [-6.56, 4.17, 30.0], [-1.65, 1.89, 6.66], [-3.3, 0.44, 6.65], [-1.65, 2.67, 8.75], [-3.3, 4.14, 8.75], [-3.29, 1.85, 11.97], [-1.64, 0.39, 11.97], [-3.29, 2.63, 14.08], [-1.64, 4.1, 14.08], [-1.64, 1.85, 17.3], [-3.29, 0.39, 17.3], [-1.64, 2.63, 19.41], [-3.29, 4.1, 19.41], [-3.29, 1.85, 22.63], [-1.64, 0.39, 22.63], [-3.29, 2.63, 24.74], [-1.64, 4.1, 24.74], [-1.63, 1.97, 27.86], [-3.28, 0.46, 27.86], [-1.62, 2.74, 29.98], [-3.3, 4.17, 29.99], [-14.8, 1.89, 6.66], [-0.01, 0.44, 6.65], [-14.8, 2.67, 8.75], [-0.01, 4.14, 8.75], [0.0, 1.85, 11.97], [-14.79, 0.39, 11.97], [0.0, 2.63, 14.08], [-14.79, 4.1, 14.08], [-14.79, 1.85, 17.3], [0.0, 0.39, 17.3], [-14.79, 2.63, 19.41], [0.0, 4.1, 19.41], [0.0, 1.85, 22.63], [-14.79, 0.39, 22.63], [0.0, 2.63, 24.74], [-14.79, 4.1, 24.74], [-14.81, 2.06, 27.94], [-16.39, 0.53, 27.92], [-14.78, 2.83, 30.17], [-16.43, 4.31, 30.12], [-4.95, 3.36, 44.64], [-2.21, 3.35, 44.28], [-0.84, 1.11, 43.81], [-3.59, 1.12, 43.81], [-0.8, 3.36, 42.25], [-3.62, 3.36, 42.25], [-4.95, 1.12, 41.64], [-2.21, 1.12, 41.51], [-4.95, 3.36, 39.97], [-2.21, 3.36, 39.86], [-0.83, 1.12, 39.17], [-3.59, 1.12, 39.17], [-0.85, 3.36, 37.67], [-3.57, 3.36, 37.67], [-4.95, 1.12, 37.03], [-2.2, 1.12, 36.92], [-4.95, 3.38, 35.4], [-2.21, 3.36, 35.32], [-0.8, 1.1, 34.62], [-3.65, 1.14, 34.65], [-0.94, 3.26, 33.15], [-3.59, 3.42, 33.16], [-4.95, 1.44, 32.36], [-2.26, 1.12, 32.44], [-15.91, 3.36, 44.64], [-13.17, 3.35, 44.28], [-11.8, 1.11, 43.81], [-14.54, 1.12, 43.81], [-11.76, 3.36, 42.25], [-14.58, 3.36, 42.25], [-15.91, 1.12, 41.64], [-13.17, 1.12, 41.51], [-15.91, 3.36, 39.97], [-13.17, 3.36, 39.86], [-11.79, 1.12, 39.17], [-14.55, 1.12, 39.17], [-11.81, 3.36, 37.67], [-14.53, 3.36, 37.67], [-15.9, 1.13, 37.01], [-13.17, 1.12, 36.86], [-15.87, 3.37, 35.3], [-13.17, 3.37, 34.91], [-11.7, 1.15, 34.62], [-14.63, 1.15, 34.62], [-11.65, 2.83, 32.68], [-14.69, 2.83, 32.68], [-15.99, 0.68, 32.34], [-13.17, 0.53, 32.56], [-10.43, 3.36, 44.64], [-7.69, 3.35, 44.28], [-6.32, 1.11, 43.81], [-9.06, 1.12, 43.81], [-6.28, 3.36, 42.25], [-9.1, 3.36, 42.25], [-10.43, 1.12, 41.64], [-7.69, 1.12, 41.51], [-10.43, 3.36, 39.97], [-7.69, 3.36, 39.86], [-6.31, 1.12, 39.17], [-9.07, 1.12, 39.17], [-6.33, 3.36, 37.67], [-9.05, 3.36, 37.67], [-10.44, 1.13, 37.01], [-7.7, 1.12, 36.92], [-10.47, 3.38, 35.31], [-7.69, 3.36, 35.32], [-6.25, 1.14, 34.65], [-9.1, 1.11, 34.62], [-6.3, 3.44, 33.15], [-8.96, 3.29, 33.15], [-10.34, 0.69, 32.34], [-7.64, 1.14, 32.44]], "largest_force_eV_per_A": 0.058}, "notes_on_the_results": {"warnings": ["r²SCAN all but closes P's gap, so its edges are less sure.", "The Fermi level has reached r²SCAN's own valence band, whose carriers hold it back, so the barriers are less sure. The edges are read just behind the relaxed atoms."]}, "run_times": ["structure search with the learned potential PET-MAD and D3 (172 atoms): 504 s on 16 vCPUs (AMD EPYC).", "r²SCAN+rVV10 potentials and edges of a bulk crystal in our DFT code (4 atoms): 6 s on 16 vCPUs (AMD EPYC).", "HSE06 band edges of a bulk crystal in our DFT code (4 atoms): 7 s on 16 vCPUs (AMD EPYC).", "r²SCAN+rVV10 relaxation of a slab in our DFT code, 3 runs (72 to 172 atoms): 65 to 687 s each on 16 vCPUs (AMD EPYC, Intel Xeon).", "r²SCAN+rVV10 single point of a slab in our DFT code, 3 runs (72 to 172 atoms): 116 to 433 s each on 16 vCPUs (AMD EPYC, Intel Xeon)."]}